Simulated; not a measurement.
{"formula": "Rb3CmAt6", "space_group": "C2", "property": "orbital make-up of the electronic states", "method": {"name": "r²SCAN+rVV10, with Löwdin's projections of the states", "program": "our DFT code", "known_error": "In our tests on 61 crystals, our DFT code and VASP agreed within 0.05 eV on a centre and 1 point on a share nine times in ten, but another choice of orbitals often changes a share by 10 to 60% of itself, and typically moves a centre by 0.1 eV, or by 0.3 for an early metal's d and 0.7 for a metal's p."}, "notes": ["Our DFT code projects the states on free atoms' orbitals, made orthogonal by Löwdin's method, and our own script averages over energy, so counts and shares are approximate.", "A shell's centre is the mean energy of the middle 80% of its filled states, over all its element's atoms, and its marks are the means around their 10% and 90% points. Its count includes its share of the bonds, so a formally empty shell has one too.", "Energies are from the valence-band top, and states are counted down to −12 eV, or −17 for Rb 4p, Cm 6d and At 6p. A shell may have gaps between its marks, so its centre is a mean and needn't be a level. Weight in a distant band can pull a mark far out, and the centre too.", "In reality the 5f states of Cm are much changed by spin–orbit coupling and by correlation, which are left out, so their figures are only a rough guide.", "The shares of the highest filled and the lowest empty state are means over any states that are degenerate with them. Those within 0.3 eV can differ, since a flatter band nearby can outweigh that state.", "The rest of the states lies in shells that aren't named, such as most elements' outer s, or in no orbital, as between the atoms. Most metals' empty p shells aren't projected on, so their neighbours' counts and shares take in part of that weight.", "The d shell of Cm is wide enough to take in part of the neighbours' states, so its weight in the filled states can be too high.", "These states are calculated without spin–orbit coupling, which would split At 6p and Rb 4p.", "The remaining notes are on the crystal's structure and ground state.", "Nearly all the compounds of At and Cm from which the hull is built are copies of like elements' compounds, so a missing competing phase is likelier than usual.", "Spin–orbit coupling, left out unless a result names it, is strong in At. In our r²SCAN tests it raised four astatides' formation energies by 0.2 eV per At atom, lowered KAtF₄'s by as much, and narrowed the astatides' gaps by up to 0.9 eV.", "The gap in r²SCAN+rVV10 is typically 20 to 30% too narrow, by our tests.", "With spin–orbit coupling a gap in r²SCAN+rVV10 is usually too narrow, so it needn't be nearer the real one than the gap without.", "r²SCAN+rVV10 can choose the wrong magnetic order, or give one to a crystal that really has none."], "caution": "The crystal's structure or ground state is in some doubt; see the notes after the results.", "values": {"filled_shells": {"Rb 4p": {"electrons_per_atom": 6.0, "centre_eV": -10.17, "lower_mark_eV": -10.3, "upper_mark_eV": -10.1}, "Cm 6d": {"electrons_per_atom": 1.8, "centre_eV": -2.12, "lower_mark_eV": -11.1, "upper_mark_eV": -1.1}, "Cm 5f": {"electrons_per_atom": 7.1, "centre_eV": -2.74, "lower_mark_eV": -2.8, "upper_mark_eV": -2.4}, "At 6p": {"electrons_per_atom": 5.5, "centre_eV": -0.94, "lower_mark_eV": -1.8, "upper_mark_eV": -0.3}}, "shares_within_0.3_eV_of_the_valence_band_top_percent": {"At 6p": 97, "Cm 5f": 1, "the rest": 1}, "shares_within_0.3_eV_of_the_conduction_band_bottom_percent": {"Cm 5f": 96, "At 6p": 2, "the rest": 2}, "shares_of_the_highest_filled_state_percent": {"At 6p": 97, "Cm 5f": 3, "the rest": 1}, "shares_of_the_lowest_empty_state_percent": {"Cm 5f": 99, "the rest": 1}, "other_spins_edge_below_the_valence_band_top_eV": 0.16, "other_spins_edge_above_the_conduction_band_bottom_eV": 0.82, "top_and_bottom_have_opposite_spins": true}, "structure": {"cell": {"a": 9.01, "b": 15.253, "c": 8.5, "beta": 111.73}, "sites": [["Rb", "2a", 0, 0, 0], ["Rb", "2a", 0, 0.3287, 0], ["Rb", "2b", 0, 0.8493, 0.5], ["Cm", "2a", 0, 0.6635, 0], ["At", "4c", 0.2014, 0.6609, 0.7602], ["At", "4c", 0.2337, 0.8084, 0.2372], ["At", "4c", 0.2284, 0.5194, 0.2435]], "relaxed_in": "r²SCAN+rVV10", "starting_structure": "a guess, made by putting other elements into another crystal's structure, with its cell estimated from like compounds, by learned potentials and a fit to DFT's volumes"}, "ground_state": {"method": "r²SCAN+rVV10", "program": "our DFT code", "energy_above_hull_meV_per_atom": 62, "magnetic_order": "ferromagnetic", "kind_of_order_is_decided_in_this_method": false}, "notes_on_the_results": {"notes": ["The highest energy at which Rb 4p holds most of the states is −10.05 eV, and the next band begins 7.20 eV above that.", "The remaining notes are on the crystal's structure and ground state.", "Another structure of this formula, one built by analogy with a form of Rb₃SmI₆, in space group P2_1/c, lies 35 meV per atom below the crystal.", "The magnetic order is undecided, since the lowest states are too close to rank with confidence. The spins lie 8.5 Å or more apart and hardly couple, so they would be paramagnetic at all but the lowest temperatures.", "The gap depends on the order: in r²SCAN+rVV10 and on the same k-points, another state, with opposed spins and no net moment, has a gap that is 0.08 eV wider."]}, "run_times": {"this_property": ["Our DFT code, r²SCAN+rVV10 single point with density of states (10 atoms, 4×4×4 k-mesh, 448-point k-mesh for the density of states, spin-polarised): 5.0 min on 16 vCPUs (Intel Xeon)."]}}